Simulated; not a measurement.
{"formula": "RaSe2", "space_group": "C2/c", "property": "orbital make-up of the electronic states", "method": {"name": "r²SCAN+rVV10, with Löwdin's projections of the states", "program": "our DFT code", "known_error": "In our tests on 61 crystals, our DFT code and VASP agreed within 0.05 eV on a centre and 1 point on a share nine times in ten, but another choice of orbitals often changes a share by 10 to 60% of itself, and typically moves a centre by 0.1 eV, or by 0.3 for an early metal's d and 0.7 for a metal's p."}, "notes": ["Our DFT code projects the states on free atoms' orbitals, made orthogonal by Löwdin's method, and our own script averages over energy, so counts and shares are approximate.", "A shell's centre is the mean energy of the middle 80% of its filled states, over all its element's atoms, and its marks are the means around their 10% and 90% points. Its count includes its share of the bonds, so a formally empty shell has one too.", "Energies are from the valence-band top, and states are counted down to −17 eV. A shell may have gaps between its marks, so its centre is a mean and needn't be a level. Weight in a distant band can pull a mark far out, and the centre too.", "The shares of the highest filled and the lowest empty state are means over any states that are degenerate with them. Those within 0.3 eV can differ, since a flatter band nearby can outweigh that state.", "The rest of the states lies in shells that aren't named, such as most elements' outer s, or in no orbital, as between the atoms. Most metals' empty p shells aren't projected on, so their neighbours' counts and shares take in part of that weight.", "The empty d shell of Ra is projected on for the shares, and not for the counts.", "The d shell of Ra is wide enough to take in part of the neighbours' states, so its weight in the filled states can be too high.", "These states are calculated without spin–orbit coupling, which would split Se 4p.", "The remaining notes are on the crystal's structure and ground state.", "Nearly all the compounds of Ra from which the hull is built are copies of like elements' compounds, so a missing competing phase is likelier than usual.", "The gap in r²SCAN+rVV10 is typically 20 to 30% too narrow, by our tests."], "caution": "The crystal's structure or ground state is in some doubt; see the notes after the results.", "structure": {"cell": {"a": 9.928, "b": 5.023, "c": 9.644, "beta": 117.74}, "sites": [["Ra", "4e", 0, 0.1336, 0.25], ["Se", "8f", 0.1568, 0.3655, 0.0253]], "relaxed_in": "r²SCAN+rVV10", "starting_structure": "a guess, made by putting other elements into another crystal's structure, with its cell estimated from like compounds, by learned potentials and a fit to DFT's volumes"}, "values": {"filled_shells": {"Se 4p": {"electrons_per_atom": 4.8, "centre_eV": -1.93, "lower_mark_eV": -4.9, "upper_mark_eV": -0.4}}, "shares_within_0.3_eV_of_the_valence_band_top_percent": {"Se 4p": 90, "Ra 6d": 7, "the rest": 3}, "shares_within_0.3_eV_of_the_conduction_band_bottom_percent": {"Se 4p": 76, "Ra 6d": 9, "the rest": 15}, "shares_of_the_highest_filled_state_percent": {"Se 4p": 90, "Ra 6d": 8, "the rest": 1}, "shares_of_the_lowest_empty_state_percent": {"Se 4p": 76, "Ra 6d": 11, "the rest": 13}}, "ground_state": {"method": "r²SCAN+rVV10", "program": "our DFT code", "energy_above_hull_meV_per_atom": 14, "magnetic_order": "none"}, "notes_on_the_results": {"notes": ["The remaining notes are on the crystal's structure and ground state.", "The crystal's relaxation moved far from the starting structure."]}, "run_times": {"this_property": ["Our DFT code, r²SCAN+rVV10 single point with density of states, 2 runs (6 atoms, 6×6×6 k-mesh, 13×13×13 k-mesh for the density of states): 26 to 34 s each on 16 vCPUs (AMD EPYC).", "Of these, the runs added for the analysis of the shells (methods run: r²SCAN+rVV10) used 6.9 vCPU-minutes.", "Of these, the runs added for the analysis of the band edges (methods run: r²SCAN+rVV10) used 9.1 vCPU-minutes.", "A calculation may also rest on runs that weren't added for it."]}}